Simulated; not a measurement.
{"material": "P6₃mc CdS(11-20) on P2₁2₁2₁ Ag₂SiO₃(001)", "family": "junctions of semiconductors and insulators", "design": {"substrate": "Ag2SiO3", "film": "CdS", "fit": 1}, "method": "One abrupt interface between two stoichiometric slabs in vacuum, at 0 K, with the film strained to the substrate. Each crystal was relaxed beforehand in r²SCAN+rVV10 in VASP. The learned potential PET-MAD ranked its faces and endings, and with D3 chose the arrangement, and but for a ferromagnet set the film's thinning and inner displacements and each slab's far face, which DFT holds as they are. r²SCAN+rVV10 in our DFT code (PAW, 480 eV, dipole correction) relaxed up to 6 Å on each side of the interface, and the same atoms of each slab alone, for up to three pairs of endings. The values are those of the pair with the highest work of separation less what its two cuts cost in the potential. Band edges are those of the unstrained bulk crystals in HSE06, plus any spin–orbit shift from r²SCAN in VASP, lined up by the atoms' potentials in each slab's middle, and followed to the interface along any field there.", "check_against_measurements": {"summary": "The valence offsets were compared with published measurements on 103 pairs, whatever face was measured, and the conduction offsets on 40, many of them derived from measured gaps. They were 0.91 and 0.93 eV off (root mean square). Half of the valence offsets were within 0.38 eV, but 19 missed by over 1 eV, and the worst by 3.9 eV. Sorted afterwards, those with a face that is said to be made neutral by a partly filled plane, or with a warning of a field, did no better than predicting no change, and those with a gap of over 6 eV were about 1.2 eV off. The work and the dipole are unchecked. About a fifth of the library was added after this comparison: most of its magnets, ordered alloys and semimetals, every crystal of over 24 atoms, and those with Pr, Nd or a noble gas.", "properties": {"valence offset": {"bar": "missed, with a mean error in a change of 0.92 eV, against a bar of 0.35 and 1.76 for predicting no change", "least_change_taken_as_resolved": "0.95 eV"}, "conduction offset": {"bar": "missed, with a mean error in a change of 0.70 eV, against a bar of 0.35 and 1.42 for predicting no change", "least_change_taken_as_resolved": "0.95 eV"}}}, "warnings": ["Nothing tests whether the two crystals would react, or whether this interface could be grown. Other faces, endings or oxygen contents can give very different values."], "caution": "Some of these results are doubtful; see the notes after them.", "substrate": {"formula": "Ag2SiO3", "space_group": "P2_12_12_1", "lattice_lengths_A": [4.551, 6.998, 9.953], "face": "(001)", "cells_in_the_ending": 1, "outer_planes_before_relaxing": "Ag, O at 0.7 Å, Ag at 1.6 Å, SiO₂ at 2.3 Å", "hse06_gap_eV": 2.02, "spin_orbit_coupling_included": true, "bare_ionisation_energy_eV": 6.26, "bare_electron_affinity_eV": 4.24}, "film": {"formula": "CdS", "space_group": "P6_3mc", "lattice_lengths_A": [4.149, 4.149, 6.761], "face": "(11-20)", "cells_in_the_ending": 1, "outer_planes_before_relaxing": "Cd₂S₂, Cd₂S₂ at 2.1 Å", "hse06_gap_eV": 2.19, "spin_orbit_coupling_included": true, "bare_ionisation_energy_eV": 6.64, "bare_electron_affinity_eV": 4.45}, "fit": "2 cells of CdS(11-20) on 3 of Ag₂SiO₃(001), with [1-100] along [010], in 95.5 Å² and 252 atoms; the film is strained by +1.0% and −2.6% in the plane and +1.4% along its normal", "values": {"valence_offset_eV": 0.13, "conduction_offset_eV": 0.3, "work_of_separation_J_per_m2": 1.18, "shortest_distance_across_A": 2.18, "interface_dipole_eV": 0.51, "alignment": "between types I and II, as the two valence edges are nearly level"}, "standard_errors": {}, "definitions": {"valence_offset_eV": "The film's valence edge less the substrate's.", "conduction_offset_eV": "The film's conduction edge less the substrate's.", "work_of_separation_J_per_m2": "The energy to part the interface into two relaxed slabs, with the film still strained.", "shortest_distance_across_A": "The shortest distance between an atom of the substrate and one of the film.", "interface_dipole_eV": "How far joining raises the film's levels against the substrate's, from where a common vacuum level puts them."}, "search": ["the learned potential PET-MAD, with D3's dispersion, relaxed 32 placings, and has a work of separation of 1.16 J/m² for this one", "Ag₂SiO₃ ends, before relaxing and in one cell of its face, in Ag, O at 0.7 Å, Ag at 1.6 Å, SiO₂ at 2.3 Å", "CdS ends, before relaxing and in one cell of its face, in Cd₂S₂, Cd₂S₂ at 2.1 Å"], "other_endings": [], "bonding": "shortest distance across 2.18 Å (Cd–O, the film's atom first); contacts within 1.17 times their covalent radii and 0.7 Å of both atoms' shortest: Cd–O 4.2 per nm² at 2.18–2.40 Å, S–Ag 7.3 per nm² at 2.32–2.82 Å, Cd–Ag 5.2 per nm² at 2.86–3.13 Å", "structure": {"cell_A": [[0.0, 6.998, 0.0], [-13.653, 0.0, 0.0], [0.0, 0.0, 56.0]], "symbols": "Ag O Ag Si O O O O Si Ag O Ag Ag O Ag Si O O O O Si Ag O Ag Ag O Ag Si O O O O Si Ag O Ag Ag O Ag Si O O O O Si Ag O Ag Ag O Ag Si O O O O Si Ag O Ag Ag O Ag Si O O O O Si Ag O Ag Ag O Ag Si O O O O Si Ag O Ag Ag O Ag Si O O O O Si Ag O Ag Ag O Ag Si O O O O Si Ag O Ag Ag O Ag Si O O O O Si Ag O Ag Ag O Ag Si O O O O Si Ag O Ag Ag O Ag Si O O O O Si Ag O Ag Ag O Ag Si O O O O Si Ag O Ag Ag O Ag Si O O O O Si Ag O Ag Ag O Ag Si O O O O Si Ag O Ag Cd Cd S S Cd Cd S S Cd Cd S S Cd Cd S S Cd Cd S S Cd Cd S S Cd Cd S S Cd Cd S S Cd Cd S S Cd Cd S S Cd Cd S S Cd Cd S S Cd Cd S S Cd Cd S S Cd Cd S S Cd Cd S S Cd Cd S S Cd Cd S S", "substrate_atoms": 180, "positions_from_the_learned_potential_A": [[-6.87, 3.84, 6.86], [-8.24, 5.48, 6.84], [-9.08, 2.42, 8.31], [-8.83, 5.89, 8.25], [-5.39, 4.68, 8.65], [-4.99, 0.31, 8.47], [-7.24, 3.05, 9.52], [-7.69, 5.72, 9.5], [-6.6, 4.51, 9.76], [-6.36, 0.87, 10.14], [-5.91, 4.66, 11.22], [-9.04, 2.83, 11.32], [-4.59, 6.36, 11.79], [-7.72, 1.08, 11.95], [-7.27, 4.43, 12.9], [-7.06, 0.98, 13.44], [-5.93, 2.18, 13.55], [-6.41, 6.54, 13.7], [-8.69, 3.96, 14.43], [-8.2, 1.32, 14.58], [-4.78, 2.52, 14.7], [-5.0, 6.07, 15.23], [-5.48, 2.43, 16.16], [-6.92, 4.16, 16.27], [-6.73, 0.66, 16.84], [-8.17, 5.93, 16.94], [-8.66, 2.57, 17.87], [-8.87, 6.01, 18.41], [-5.45, 4.82, 18.53], [-4.97, 0.46, 18.68], [-7.24, 3.04, 19.4], [-7.73, 5.68, 19.55], [-6.6, 4.48, 19.67], [-6.38, 0.93, 20.21], [-5.9, 4.57, 21.14], [-9.0, 2.84, 21.24], [-4.65, 6.33, 21.82], [-7.75, 1.07, 21.92], [-7.27, 4.43, 22.85], [-7.06, 0.98, 23.39], [-5.93, 2.18, 23.51], [-6.41, 6.54, 23.66], [-8.69, 3.96, 24.38], [-8.2, 1.32, 24.53], [-4.78, 2.52, 24.65], [-5.0, 6.07, 25.19], [-5.43, 2.44, 26.13], [-6.94, 4.09, 26.29], [-6.75, 0.66, 26.73], [-8.15, 5.87, 26.95], [-8.68, 2.4, 27.86], [-8.84, 5.97, 28.43], [-5.39, 4.95, 28.42], [-5.03, 0.59, 28.51], [-7.1, 3.12, 29.16], [-7.66, 5.73, 29.61], [-6.5, 4.53, 29.57], [-6.2, 1.22, 30.22], [-5.8, 4.53, 31.03], [-4.7, 6.25, 31.62], [-2.32, 3.84, 6.86], [-3.69, 5.48, 6.84], [-4.53, 2.42, 8.31], [-4.27, 5.89, 8.25], [-0.84, 4.68, 8.65], [-0.44, 0.31, 8.47], [-2.69, 3.05, 9.52], [-3.14, 5.72, 9.5], [-2.05, 4.51, 9.76], [-1.81, 0.87, 10.14], [-1.36, 4.66, 11.22], [-4.49, 2.83, 11.32], [-0.04, 6.36, 11.79], [-3.17, 1.08, 11.95], [-2.72, 4.43, 12.9], [-2.51, 0.98, 13.44], [-1.38, 2.18, 13.55], [-1.86, 6.54, 13.7], [-4.14, 3.96, 14.43], [-3.65, 1.32, 14.58], [-0.23, 2.52, 14.7], [-0.45, 6.07, 15.23], [-0.93, 2.43, 16.16], [-2.37, 4.16, 16.27], [-2.18, 0.66, 16.84], [-3.62, 5.93, 16.94], [-4.1, 2.57, 17.87], [-4.32, 6.01, 18.41], [-0.9, 4.82, 18.53], [-0.41, 0.46, 18.68], [-2.69, 3.04, 19.4], [-3.18, 5.68, 19.55], [-2.04, 4.48, 19.67], [-1.83, 0.93, 20.21], [-1.35, 4.57, 21.14], [-4.45, 2.84, 21.24], [-0.1, 6.33, 21.82], [-3.2, 1.07, 21.92], [-2.72, 4.43, 22.85], [-2.51, 0.98, 23.39], [-1.38, 2.18, 23.51], [-1.86, 6.54, 23.66], [-4.14, 3.96, 24.38], [-3.65, 1.32, 24.53], [-0.23, 2.52, 24.65], [-0.45, 6.07, 25.19], [-1.0, 2.45, 26.08], [-2.38, 4.22, 26.28], [-2.19, 0.74, 26.75], [-3.56, 6.03, 26.88], [-4.07, 2.68, 28.02], [-4.3, 6.18, 28.33], [-1.04, 4.76, 28.64], [-0.07, 0.26, 29.05], [-2.91, 3.37, 29.97], [-3.19, 5.97, 29.51], [-2.1, 4.8, 29.92], [-1.54, 1.68, 29.65], [-1.37, 5.22, 31.27], [-12.69, 5.01, 31.92], [-11.42, 3.84, 6.86], [-12.8, 5.48, 6.84], [-13.63, 2.42, 8.31], [-13.38, 5.89, 8.25], [-9.94, 4.68, 8.65], [-9.55, 0.31, 8.47], [-11.79, 3.05, 9.52], [-12.24, 5.72, 9.5], [-11.16, 4.51, 9.76], [-10.91, 0.87, 10.14], [-10.46, 4.66, 11.22], [-13.59, 2.83, 11.32], [-9.14, 6.36, 11.79], [-12.27, 1.08, 11.95], [-11.82, 4.43, 12.9], [-11.61, 0.98, 13.44], [-10.48, 2.18, 13.55], [-10.96, 6.54, 13.7], [-13.24, 3.96, 14.43], [-12.75, 1.32, 14.58], [-9.33, 2.52, 14.7], [-9.55, 6.07, 15.23], [-10.03, 2.43, 16.16], [-11.48, 4.16, 16.27], [-11.28, 0.66, 16.84], [-12.73, 5.93, 16.94], [-13.21, 2.57, 17.87], [-13.42, 6.01, 18.41], [-10.0, 4.82, 18.53], [-9.52, 0.46, 18.68], [-11.79, 3.04, 19.4], [-12.28, 5.68, 19.55], [-11.15, 4.48, 19.67], [-10.93, 0.93, 20.21], [-10.45, 4.57, 21.14], [-13.55, 2.84, 21.24], [-9.2, 6.33, 21.82], [-12.31, 1.07, 21.92], [-11.82, 4.43, 22.85], [-11.61, 0.98, 23.39], [-10.48, 2.18, 23.51], [-10.96, 6.54, 23.66], [-13.24, 3.96, 24.38], [-12.75, 1.32, 24.53], [-9.33, 2.52, 24.65], [-9.55, 6.07, 25.19], [-10.06, 2.39, 26.09], [-11.43, 4.17, 26.24], [-11.27, 0.54, 26.88], [-12.85, 5.79, 26.97], [-13.23, 2.49, 27.67], [-13.4, 5.79, 28.5], [-9.83, 4.66, 28.56], [-9.59, 0.35, 28.66], [-11.5, 2.64, 28.83], [-12.23, 5.15, 29.47], [-11.03, 4.02, 29.48], [-11.44, 0.73, 30.09], [-10.56, 3.82, 31.01], [-8.65, 3.0, 31.42], [-4.78, 1.96, 48.54], [-1.37, 0.43, 48.55], [-0.25, 2.52, 49.16], [-3.66, 6.86, 49.16], [-4.43, 5.82, 47.01], [-1.02, 3.56, 47.01], [-0.17, 5.94, 46.91], [-3.59, 3.44, 46.9], [-4.46, 2.33, 44.79], [-1.04, 0.04, 44.79], [-0.17, 2.42, 44.87], [-3.59, 6.96, 44.87], [-4.41, 5.86, 42.74], [-1.0, 3.52, 42.74], [-0.15, 5.89, 42.74], [-3.56, 3.48, 42.74], [-4.41, 2.36, 40.64], [-1.0, 0.02, 40.64], [-0.15, 2.39, 40.64], [-3.56, 6.98, 40.64], [-4.41, 5.86, 38.53], [-1.0, 3.52, 38.53], [-0.15, 5.89, 38.53], [-3.56, 3.48, 38.53], [-4.33, 2.55, 36.29], [-1.02, 0.02, 36.45], [-0.25, 2.43, 36.35], [-3.54, 0.15, 36.56], [-4.53, 6.19, 34.49], [-1.11, 3.49, 34.13], [-0.09, 5.84, 34.4], [-3.62, 3.86, 34.25], [-4.36, 3.03, 31.88], [-1.09, 0.09, 32.37], [-0.1, 2.4, 32.09], [-3.45, 0.82, 32.77], [-11.61, 1.96, 48.54], [-8.19, 0.43, 48.55], [-7.08, 2.52, 49.16], [-10.49, 6.86, 49.16], [-11.26, 5.82, 47.01], [-7.85, 3.56, 47.01], [-7.0, 5.94, 46.91], [-10.41, 3.44, 46.9], [-11.28, 2.33, 44.79], [-7.87, 0.04, 44.79], [-7.0, 2.42, 44.87], [-10.41, 6.96, 44.87], [-11.24, 5.86, 42.74], [-7.83, 3.52, 42.74], [-6.97, 5.89, 42.74], [-10.38, 3.48, 42.74], [-11.24, 2.36, 40.64], [-7.83, 0.02, 40.64], [-6.97, 2.39, 40.64], [-10.38, 6.98, 40.64], [-11.24, 5.86, 38.53], [-7.83, 3.52, 38.53], [-6.97, 5.89, 38.53], [-10.38, 3.48, 38.53], [-11.39, 2.36, 36.52], [-7.82, 6.96, 36.41], [-6.88, 2.3, 36.51], [-10.36, 0.04, 36.49], [-11.2, 5.8, 34.5], [-7.79, 3.33, 34.43], [-7.05, 5.72, 34.32], [-10.33, 3.43, 34.5], [-11.32, 2.21, 32.57], [-8.08, 6.61, 32.16], [-6.88, 1.85, 32.47], [-10.57, 6.79, 32.21]], "relaxed_positions_A": [[-6.87, 3.84, 6.86], [-8.24, 5.48, 6.84], [-9.08, 2.42, 8.31], [-8.83, 5.89, 8.25], [-5.39, 4.68, 8.65], [-4.99, 0.31, 8.47], [-7.24, 3.05, 9.52], [-7.69, 5.72, 9.5], [-6.6, 4.51, 9.76], [-6.36, 0.87, 10.14], [-5.91, 4.66, 11.22], [-9.04, 2.83, 11.32], [-4.59, 6.36, 11.79], [-7.72, 1.08, 11.95], [-7.27, 4.43, 12.9], [-7.06, 0.98, 13.44], [-5.93, 2.18, 13.55], [-6.41, 6.54, 13.7], [-8.69, 3.96, 14.43], [-8.2, 1.32, 14.58], [-4.78, 2.52, 14.7], [-5.0, 6.07, 15.23], [-5.48, 2.43, 16.16], [-6.92, 4.16, 16.27], [-6.73, 0.66, 16.84], [-8.17, 5.93, 16.94], [-8.66, 2.57, 17.87], [-8.87, 6.01, 18.41], [-5.45, 4.82, 18.53], [-4.97, 0.46, 18.68], [-7.24, 3.04, 19.4], [-7.73, 5.68, 19.55], [-6.6, 4.48, 19.67], [-6.38, 0.93, 20.21], [-5.9, 4.57, 21.14], [-9.0, 2.84, 21.24], [-4.65, 6.33, 21.82], [-7.75, 1.07, 21.92], [-7.27, 4.43, 22.85], [-7.06, 0.98, 23.39], [-5.93, 2.18, 23.51], [-6.41, 6.54, 23.66], [-8.69, 3.96, 24.38], [-8.2, 1.32, 24.53], [-4.78, 2.52, 24.65], [-5.0, 6.07, 25.19], [-5.43, 2.45, 26.14], [-6.94, 4.1, 26.26], [-6.75, 0.67, 26.73], [-8.14, 5.88, 26.94], [-8.68, 2.41, 27.85], [-8.84, 5.97, 28.41], [-5.39, 4.94, 28.43], [-5.04, 0.59, 28.51], [-7.11, 3.12, 29.18], [-7.67, 5.73, 29.61], [-6.5, 4.53, 29.57], [-6.19, 1.22, 30.22], [-5.81, 4.55, 31.04], [-4.68, 6.25, 31.6], [-2.32, 3.84, 6.86], [-3.69, 5.48, 6.84], [-4.53, 2.42, 8.31], [-4.27, 5.89, 8.25], [-0.84, 4.68, 8.65], [-0.44, 0.31, 8.47], [-2.69, 3.05, 9.52], [-3.14, 5.72, 9.5], [-2.05, 4.51, 9.76], [-1.81, 0.87, 10.14], [-1.36, 4.66, 11.22], [-4.49, 2.83, 11.32], [-0.04, 6.36, 11.79], [-3.17, 1.08, 11.95], [-2.72, 4.43, 12.9], [-2.51, 0.98, 13.44], [-1.38, 2.18, 13.55], [-1.86, 6.54, 13.7], [-4.14, 3.96, 14.43], [-3.65, 1.32, 14.58], [-0.23, 2.52, 14.7], [-0.45, 6.07, 15.23], [-0.93, 2.43, 16.16], [-2.37, 4.16, 16.27], [-2.18, 0.66, 16.84], [-3.62, 5.93, 16.94], [-4.1, 2.57, 17.87], [-4.32, 6.01, 18.41], [-0.9, 4.82, 18.53], [-0.41, 0.46, 18.68], [-2.69, 3.04, 19.4], [-3.18, 5.68, 19.55], [-2.04, 4.48, 19.67], [-1.83, 0.93, 20.21], [-1.35, 4.57, 21.14], [-4.45, 2.84, 21.24], [-0.1, 6.33, 21.82], [-3.2, 1.07, 21.92], [-2.72, 4.43, 22.85], [-2.51, 0.98, 23.39], [-1.38, 2.18, 23.51], [-1.86, 6.54, 23.66], [-4.14, 3.96, 24.38], [-3.65, 1.32, 24.53], [-0.23, 2.52, 24.65], [-0.45, 6.07, 25.19], [-0.99, 2.45, 26.09], [-2.4, 4.21, 26.26], [-2.2, 0.75, 26.74], [-3.56, 6.03, 26.88], [-4.07, 2.66, 28.02], [-4.3, 6.17, 28.32], [-1.04, 4.76, 28.63], [-0.07, 0.26, 29.08], [-2.92, 3.37, 29.97], [-3.19, 5.97, 29.5], [-2.1, 4.79, 29.91], [-1.61, 1.65, 29.61], [-1.39, 5.21, 31.27], [-12.67, 5.01, 31.92], [-11.42, 3.84, 6.86], [-12.8, 5.48, 6.84], [-13.63, 2.42, 8.31], [-13.38, 5.89, 8.25], [-9.94, 4.68, 8.65], [-9.55, 0.31, 8.47], [-11.79, 3.05, 9.52], [-12.24, 5.72, 9.5], [-11.16, 4.51, 9.76], [-10.91, 0.87, 10.14], [-10.46, 4.66, 11.22], [-13.59, 2.83, 11.32], [-9.14, 6.36, 11.79], [-12.27, 1.08, 11.95], [-11.82, 4.43, 12.9], [-11.61, 0.98, 13.44], [-10.48, 2.18, 13.55], [-10.96, 6.54, 13.7], [-13.24, 3.96, 14.43], [-12.75, 1.32, 14.58], [-9.33, 2.52, 14.7], [-9.55, 6.07, 15.23], [-10.03, 2.43, 16.16], [-11.48, 4.16, 16.27], [-11.28, 0.66, 16.84], [-12.73, 5.93, 16.94], [-13.21, 2.57, 17.87], [-13.42, 6.01, 18.41], [-10.0, 4.82, 18.53], [-9.52, 0.46, 18.68], [-11.79, 3.04, 19.4], [-12.28, 5.68, 19.55], [-11.15, 4.48, 19.67], [-10.93, 0.93, 20.21], [-10.45, 4.57, 21.14], [-13.55, 2.84, 21.24], [-9.2, 6.33, 21.82], [-12.31, 1.07, 21.92], [-11.82, 4.43, 22.85], [-11.61, 0.98, 23.39], [-10.48, 2.18, 23.51], [-10.96, 6.54, 23.66], [-13.24, 3.96, 24.38], [-12.75, 1.32, 24.53], [-9.33, 2.52, 24.65], [-9.55, 6.07, 25.19], [-10.06, 2.4, 26.09], [-11.45, 4.17, 26.22], [-11.26, 0.54, 26.88], [-12.85, 5.81, 26.97], [-13.23, 2.47, 27.68], [-13.41, 5.79, 28.5], [-9.84, 4.67, 28.54], [-9.59, 0.35, 28.66], [-11.51, 2.63, 28.84], [-12.24, 5.14, 29.47], [-11.03, 4.02, 29.47], [-11.43, 0.72, 30.09], [-10.54, 3.82, 31.0], [-8.62, 3.0, 31.38], [-4.8, 1.96, 48.54], [-1.38, 0.43, 48.54], [-0.26, 2.53, 49.15], [-3.68, 6.86, 49.15], [-4.45, 5.82, 47.0], [-1.03, 3.57, 47.0], [-0.19, 5.95, 46.9], [-3.6, 3.44, 46.9], [-4.47, 2.34, 44.79], [-1.06, 0.05, 44.79], [-0.19, 2.42, 44.86], [-3.6, 6.96, 44.86], [-4.43, 5.86, 42.74], [-1.01, 3.52, 42.73], [-0.16, 5.89, 42.73], [-3.57, 3.49, 42.73], [-4.43, 2.36, 40.63], [-1.01, 0.02, 40.63], [-0.16, 2.39, 40.63], [-3.57, 6.99, 40.63], [-4.43, 5.86, 38.53], [-1.01, 3.52, 38.53], [-0.16, 5.89, 38.53], [-3.57, 3.49, 38.53], [-4.34, 2.55, 36.29], [-1.03, 0.03, 36.44], [-0.25, 2.44, 36.35], [-3.56, 0.15, 36.55], [-4.53, 6.2, 34.45], [-1.11, 3.51, 34.12], [-0.1, 5.86, 34.38], [-3.62, 3.85, 34.25], [-4.36, 3.03, 31.87], [-1.07, 0.1, 32.31], [-0.09, 2.41, 32.08], [-3.42, 0.83, 32.75], [-11.63, 1.96, 48.54], [-8.21, 0.43, 48.54], [-7.09, 2.53, 49.15], [-10.5, 6.86, 49.15], [-11.28, 5.82, 47.0], [-7.86, 3.57, 47.0], [-7.01, 5.95, 46.9], [-10.43, 3.44, 46.9], [-11.3, 2.34, 44.79], [-7.88, 0.05, 44.79], [-7.01, 2.42, 44.86], [-10.43, 6.96, 44.86], [-11.26, 5.86, 42.74], [-7.84, 3.52, 42.73], [-6.99, 5.89, 42.73], [-10.4, 3.49, 42.73], [-11.26, 2.36, 40.63], [-7.84, 0.02, 40.63], [-6.99, 2.39, 40.63], [-10.4, 6.99, 40.63], [-11.26, 5.86, 38.53], [-7.84, 3.52, 38.53], [-6.99, 5.89, 38.53], [-10.4, 3.49, 38.53], [-11.4, 2.35, 36.51], [-7.83, 6.96, 36.39], [-6.89, 2.31, 36.5], [-10.36, 0.04, 36.49], [-11.22, 5.81, 34.49], [-7.81, 3.32, 34.41], [-7.05, 5.72, 34.31], [-10.34, 3.44, 34.5], [-11.3, 2.23, 32.54], [-8.06, 6.57, 32.12], [-6.88, 1.84, 32.47], [-10.55, 6.79, 32.21]], "largest_force_eV_per_A": 0.071}, "notes_on_the_results": {"warnings": ["The interface has rearranged, moving an atom of Ag in Ag₂SiO₃ by 3.4 Å. The work includes that, and another search could end elsewhere."]}, "run_times": ["structure search with the learned potential PET-MAD and D3 (252 atoms): 615 s on 16 vCPUs (Intel Xeon).", "r²SCAN+rVV10 potentials and edges of a bulk crystal in our DFT code, 2 runs (4 to 24 atoms): 5 to 16 s each on 16 vCPUs (AMD EPYC, Intel Xeon).", "HSE06 band edges of a bulk crystal in our DFT code (24 atoms): 9 s on 60 vCPUs (AMD EPYC).", "HSE06 band edges of a bulk crystal in our DFT code (4 atoms): 23 s on 16 vCPUs (Intel Xeon).", "r²SCAN+rVV10 relaxation of a slab in our DFT code, 3 runs (72 to 252 atoms): 33 to 662 s each on 16 vCPUs (AMD EPYC).", "r²SCAN+rVV10 single point of a slab in our DFT code, 3 runs (72 to 252 atoms): 39 to 427 s each on 16 vCPUs (AMD EPYC)."]}